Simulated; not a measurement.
{"material": "Fd-3m MgRh₂O₄(100) on Pnma SrHfO₃(010)", "family": "junctions of semiconductors and insulators", "design": {"substrate": "SrHfO3", "film": "MgRh2O4", "fit": 1}, "method": "One abrupt interface between two stoichiometric slabs in vacuum, at 0 K, with the film strained to the substrate. Indices are on the axes of each space group's standard setting. Each crystal was relaxed beforehand in r²SCAN+rVV10 in VASP. The learned potential PET-MAD ranked its faces and endings, and with D3 chose the arrangement, and but for magnetic metals and some other magnets set the film's thinning and inner displacements and each slab's far face, which DFT holds as they are. r²SCAN+rVV10 in our DFT code (PAW, 480 eV, dipole correction) relaxed up to 6 Å on each side of the interface, and the same atoms of each slab alone, for up to three pairs of endings. The values are those of the pair with the highest work of separation less the cost of its two cuts, which is the potential's less what the bare slabs gain in DFT. Band edges are those of the unstrained bulk crystals in HSE06, plus any spin–orbit shift from r²SCAN in VASP, lined up by the atoms' potentials in each slab's middle, and followed to the interface along any field there.", "check_against_measurements": {"summary": "The valence offsets were compared with published measurements on 103 pairs, whatever face was measured, and the conduction offsets on 40, many of them derived from measured gaps. They were 0.91 and 0.93 eV off (root mean square). Half of the valence offsets were within 0.38 eV, but 19 missed by over 1 eV, and the worst by 3.9 eV. Sorted afterwards, those with a face that is said to be made neutral by a partly filled plane, or with a warning of a field, did no better than predicting no change, and those with a gap of over 6 eV were about 1.2 eV off. The work and the dipole are unchecked. About a fifth of the library was added after this comparison: most of its magnets, ordered alloys and semimetals, every crystal of over 24 atoms, and those with Pr, Nd or a noble gas.", "properties": {"valence offset": {"bar": "missed, with a mean error in a change of 0.92 eV, against a bar of 0.35 and 1.76 for predicting no change", "least_change_taken_as_resolved": "0.95 eV"}, "conduction offset": {"bar": "missed, with a mean error in a change of 0.70 eV, against a bar of 0.35 and 1.42 for predicting no change", "least_change_taken_as_resolved": "0.95 eV"}}}, "known_limit": "Our DFT code often warns that a k-mesh, which is shifted off Γ, lacks the crystal's symmetry. For 107 bulk crystals with that warning, the HSE06 gaps were within 0.1 eV of VASP's. Its effect on the slabs is untested.", "warnings": ["Nothing tests how far the two crystals would react in time, or whether this interface could be grown. Other faces, endings or oxygen contents can give very different values."], "caution": "Some of these results are doubtful; see the notes after them.", "substrate": {"formula": "SrHfO3", "space_group": "Pnma", "lattice_lengths_A": [5.779, 8.146, 5.761], "face": "(010)", "cells_in_the_ending": 1, "outer_planes_before_relaxing": "Hf₂O₂, O₂ at 0.6 Å, Sr₂O₂ at 2.3 Å", "on_the_relaxed_bare_face": "each element's outermost atom lies at a depth of 0.0 Å for O, 0.3 Å for Hf and 2.1 Å for Sr", "hse06_gap_eV": 5.74, "r2scan_rvv10_gap_without_spin_orbit_coupling_eV": 4.77, "spin_orbit_coupling_included": true, "bare_ionisation_energy_eV": 6.8, "bare_electron_affinity_eV": 1.06}, "film": {"formula": "MgRh2O4", "space_group": "Fd-3m", "lattice_lengths_A": [8.526, 8.526, 8.526], "face": "(100)", "cells_in_the_ending": 1, "outer_planes_before_relaxing": "RhO₂, Mg at 1.1 Å, Rh₂O₄ at 2.2 Å (the cut goes through a plane of Rh₂O₄, and leaves it partly filled, with RhO₂)", "on_the_relaxed_bare_face": "each element's outermost atom lies at a depth of 0.0 Å for O, 0.4 Å for Rh and 1.3 Å for Mg", "note": "The lattice lengths are the unstrained crystal's, and the bare levels the strained film's.", "hse06_gap_eV": 3.12, "r2scan_rvv10_gap_without_spin_orbit_coupling_eV": 1.57, "spin_orbit_coupling_included": true, "bare_ionisation_energy_eV": 6.85, "bare_electron_affinity_eV": 3.74}, "fit": "1 cell of MgRh₂O₄(100) on 1 of SrHfO₃(010), with [01-1] along [001], in 33.3 Å² and 127 atoms; the film is strained by −4.2% and −4.4% in the plane and +4.8% along its normal", "values": {"valence_offset_eV": -0.03, "conduction_offset_eV": -2.66, "work_of_separation_J_per_m2": 2.13, "shortest_distance_across_A": 1.95, "interface_dipole_eV": 0.02, "alignment": "between types I and II, as the two valence edges are nearly level"}, "standard_errors": {"work_of_separation_J_per_m2": 0.01, "valence_offset_eV": 0.31, "conduction_offset_eV": 0.31, "interface_dipole_eV": 1.07, "shortest_distance_across_A": 0.02}, "definitions": {"valence_offset_eV": "The film's valence edge less the substrate's.", "conduction_offset_eV": "The film's conduction edge less the substrate's.", "work_of_separation_J_per_m2": "The energy to part the interface into two relaxed slabs, with the film still strained.", "shortest_distance_across_A": "The shortest distance between an atom of the substrate and one of the film.", "interface_dipole_eV": "How far joining raises the film's levels against the substrate's, from where a common vacuum level puts them.", "standard_errors": "Rough allowances for tied endings, a field in a slab, charge in r²SCAN's bands or a semimetal's gap on the k-mesh. They aren't statistical, and leave out the method's own error."}, "search": ["the learned potential PET-MAD, with D3's dispersion, relaxed 64 placings of 4 pairs of endings, and has a work of separation of 2.42 J/m² for this one", "SrHfO₃ ends, before relaxing and in one cell of its face, in Hf₂O₂, O₂ at 0.6 Å, Sr₂O₂ at 2.3 Å", "MgRh₂O₄ ends, before relaxing and in one cell of its face, in RhO₂, Mg at 1.1 Å, Rh₂O₄ at 2.2 Å (the cut goes through a plane of Rh₂O₄, and leaves it partly filled, with RhO₂)"], "other_endings": ["in the same DFT with MgRh₂O₄ ending in another arrangement of the same planes, which ranks 0.01 J/m² behind: valence offset −0.03 eV, conduction offset −2.66 eV, dipole +0.02 eV and work of separation 2.13 J/m², with a bare ionisation energy of 6.86 eV for MgRh₂O₄ and Rh–O nearest across (its joined cell's furthest atom, of O, moved 0.48 Å; less sure, for next to no gap in the joined cell and states deep in a bare slab's gap)", "in the same DFT with SrHfO₃ ending in Sr₂O₂, Hf₂O₂ at 1.9 Å, O₂ at 2.3 Å and MgRh₂O₄ ending in another arrangement of the same planes, which ranks 0.02 J/m² behind: valence offset +0.58 eV, conduction offset −2.05 eV, dipole +2.16 eV and work of separation 2.12 J/m², with a bare ionisation energy of 5.27 eV for SrHfO₃, a bare ionisation energy of 6.86 eV for MgRh₂O₄ and Rh–O nearest across (its joined cell's furthest atom, of O, moved 0.60 Å; less sure, for next to no gap in the joined cell and states deep in a bare slab's gap)", "another pair of endings ties with the first, in this ranking or in the potential's alone, so its values could have come first"], "bonding": "shortest distance across 1.95 Å (Rh–O, the film's atom first); contacts within 1.17 times their covalent radii and 0.7 Å of both atoms' shortest: Rh–O 3.0 per nm² at 1.95 Å, O–Hf 6.0 per nm² at 2.12–2.31 Å", "structure": {"cell_A": [[5.761, 0.0, 0.0], [0.0, 5.779, 0.0], [0.0, 0.0, 60.48]], "symbols": "Sr Sr O O O O Hf Hf O O Sr Sr O O O O Hf Hf O O Sr Sr O O O O Hf Hf O O Sr Sr O O O O Hf Hf O O Sr Sr O O O O Hf Hf O O O O Rh Mg O O Rh Rh O O Mg O O Rh Rh O O Mg O O Rh Rh O O Mg O O Rh Rh O O Mg O O Rh Rh O O Mg O O Rh Rh O O Mg O O Rh Rh O O Mg O O Rh Rh O O Mg O O Rh Rh O O Mg O O Rh Rh O O Mg Rh O O", "substrate_atoms": 50, "positions_from_the_learned_potential_A": [[3.0, 0.22, 7.78], [5.65, 3.11, 7.78], [3.24, 2.73, 7.64], [5.4, 5.62, 7.64], [1.18, 1.71, 9.4], [1.71, 4.6, 9.4], [0.01, 0.02, 9.64], [2.87, 2.91, 9.64], [4.58, 4.08, 9.92], [4.07, 1.19, 9.92], [2.9, 5.63, 11.73], [5.74, 2.74, 11.74], [2.5, 2.99, 11.72], [0.39, 0.1, 11.72], [4.14, 1.26, 13.46], [4.5, 4.15, 13.46], [2.88, 2.89, 13.75], [0.0, 0.0, 13.75], [1.62, 4.52, 14.04], [1.26, 1.63, 14.04], [2.85, 0.14, 15.79], [0.03, 3.03, 15.79], [3.27, 2.81, 15.79], [5.37, 5.7, 15.79], [1.26, 1.63, 17.53], [1.62, 4.52, 17.53], [0.0, 0.0, 17.82], [2.88, 2.89, 17.82], [4.5, 4.15, 18.11], [4.14, 1.26, 18.11], [2.91, 5.64, 19.86], [5.73, 2.75, 19.86], [2.49, 2.97, 19.86], [0.39, 0.08, 19.86], [4.12, 1.25, 21.54], [4.52, 4.14, 21.62], [2.87, 2.88, 21.92], [0.0, 0.01, 21.93], [1.67, 4.58, 22.18], [1.18, 1.71, 22.08], [2.89, 0.09, 24.06], [5.74, 2.91, 24.02], [3.22, 2.69, 23.91], [5.42, 0.11, 23.93], [1.37, 1.49, 25.62], [1.45, 4.37, 25.6], [0.03, 5.75, 25.99], [2.83, 2.96, 25.95], [4.35, 4.3, 25.86], [4.24, 1.39, 26.15], [4.52, 0.93, 52.84], [0.25, 4.15, 52.1], [5.35, 2.32, 52.1], [4.35, 5.33, 51.47], [2.6, 2.79, 50.45], [5.61, 2.72, 50.19], [1.25, 1.33, 50.26], [1.19, 4.19, 50.3], [5.6, 5.67, 49.99], [2.68, 5.62, 50.21], [3.98, 2.68, 49.1], [1.4, 4.19, 48.21], [1.39, 1.21, 48.18], [2.82, 5.59, 48.07], [5.69, 5.6, 48.0], [4.25, 1.23, 47.82], [4.25, 4.18, 47.84], [1.34, 2.71, 46.91], [5.64, 5.58, 45.97], [2.83, 5.58, 45.97], [4.24, 4.14, 45.79], [4.23, 1.25, 45.79], [2.83, 2.7, 45.61], [5.64, 2.69, 45.61], [1.36, 5.59, 44.67], [4.23, 1.28, 43.73], [4.24, 4.11, 43.73], [5.68, 2.7, 43.56], [2.79, 2.7, 43.55], [1.36, 4.11, 43.38], [1.35, 1.28, 43.38], [4.23, 5.58, 42.44], [2.76, 2.69, 41.5], [5.71, 2.7, 41.5], [1.35, 1.25, 41.32], [1.35, 4.14, 41.32], [5.71, 5.58, 41.14], [2.76, 5.58, 41.14], [4.24, 2.7, 40.2], [1.35, 4.17, 39.26], [1.36, 1.22, 39.26], [2.79, 5.58, 39.09], [5.67, 5.58, 39.08], [4.24, 1.22, 38.91], [4.23, 4.17, 38.91], [1.35, 2.69, 37.97], [5.64, 5.58, 37.03], [2.83, 5.58, 37.03], [4.24, 4.14, 36.85], [4.23, 1.25, 36.85], [2.83, 2.7, 36.67], [5.64, 2.69, 36.67], [1.36, 5.59, 35.73], [4.23, 1.28, 34.8], [4.24, 4.11, 34.8], [5.68, 2.7, 34.62], [2.79, 2.7, 34.62], [1.36, 4.11, 34.44], [1.35, 1.28, 34.44], [4.26, 5.59, 33.49], [2.77, 2.7, 32.59], [5.72, 2.7, 32.57], [1.37, 1.25, 32.39], [1.37, 4.14, 32.36], [5.73, 5.58, 32.19], [2.76, 5.57, 32.21], [4.21, 2.82, 31.27], [1.44, 4.21, 30.29], [1.46, 1.27, 30.37], [2.92, 5.64, 30.15], [0.01, 5.63, 30.13], [4.32, 1.27, 30.12], [4.35, 4.29, 30.05], [1.16, 2.66, 29.04], [4.2, 1.37, 28.13], [2.72, 2.67, 27.99], [0.03, 0.17, 28.15]], "relaxed_positions_A": [[3.0, 0.22, 7.78], [5.65, 3.11, 7.78], [3.24, 2.73, 7.64], [5.4, 5.62, 7.64], [1.18, 1.71, 9.4], [1.71, 4.6, 9.4], [0.01, 0.02, 9.64], [2.87, 2.91, 9.64], [4.58, 4.08, 9.92], [4.07, 1.19, 9.92], [2.9, 5.63, 11.73], [5.74, 2.74, 11.74], [2.5, 2.99, 11.72], [0.39, 0.1, 11.72], [4.14, 1.26, 13.46], [4.5, 4.15, 13.46], [2.88, 2.89, 13.75], [0.0, 0.0, 13.75], [1.62, 4.52, 14.04], [1.26, 1.63, 14.04], [2.85, 0.14, 15.79], [0.03, 3.03, 15.79], [3.27, 2.81, 15.79], [5.37, 5.7, 15.79], [1.26, 1.63, 17.53], [1.62, 4.52, 17.53], [0.0, 0.0, 17.82], [2.88, 2.89, 17.82], [4.5, 4.15, 18.11], [4.14, 1.26, 18.11], [2.91, 5.64, 19.86], [5.73, 2.75, 19.86], [2.49, 2.97, 19.86], [0.39, 0.08, 19.86], [4.14, 1.26, 21.59], [4.51, 4.15, 21.62], [2.88, 2.89, 21.89], [0.01, 0.0, 21.89], [1.63, 4.53, 22.2], [1.25, 1.64, 22.15], [2.86, 0.17, 23.96], [5.78, 2.99, 23.96], [3.27, 2.75, 23.92], [5.39, 0.02, 23.95], [1.31, 1.57, 25.62], [1.57, 4.47, 25.6], [0.04, 5.76, 25.92], [2.88, 3.0, 25.91], [4.52, 4.15, 26.05], [4.12, 1.24, 26.15], [4.53, 0.9, 52.87], [0.26, 4.12, 52.13], [5.36, 2.29, 52.12], [4.35, 5.3, 51.49], [2.6, 2.76, 50.47], [5.62, 2.69, 50.22], [1.26, 1.31, 50.29], [1.19, 4.17, 50.32], [5.61, 5.65, 50.01], [2.69, 5.59, 50.23], [3.99, 2.65, 49.13], [1.41, 4.16, 48.24], [1.4, 1.18, 48.21], [2.82, 5.56, 48.09], [5.7, 5.57, 48.02], [4.25, 1.2, 47.85], [4.25, 4.15, 47.86], [1.34, 2.69, 46.94], [5.65, 5.55, 45.99], [2.83, 5.56, 45.99], [4.24, 4.11, 45.81], [4.24, 1.22, 45.81], [2.83, 2.67, 45.63], [5.65, 2.66, 45.64], [1.36, 5.56, 44.69], [4.24, 1.25, 43.76], [4.24, 4.08, 43.76], [5.68, 2.67, 43.58], [2.8, 2.67, 43.58], [1.36, 4.08, 43.4], [1.36, 1.26, 43.4], [4.24, 5.56, 42.46], [2.77, 2.66, 41.52], [5.71, 2.67, 41.52], [1.36, 1.22, 41.34], [1.36, 4.11, 41.34], [5.71, 5.56, 41.17], [2.77, 5.55, 41.17], [4.24, 2.67, 40.23], [1.36, 4.14, 39.29], [1.36, 1.19, 39.29], [2.8, 5.56, 39.11], [5.68, 5.56, 39.11], [4.24, 1.19, 38.93], [4.24, 4.14, 38.93], [1.36, 2.67, 38.0], [5.65, 5.55, 37.05], [2.83, 5.56, 37.06], [4.24, 4.11, 36.88], [4.24, 1.22, 36.88], [2.83, 2.67, 36.7], [5.65, 2.66, 36.7], [1.36, 5.56, 35.76], [4.24, 1.25, 34.82], [4.24, 4.08, 34.82], [5.68, 2.67, 34.64], [2.8, 2.67, 34.64], [1.36, 4.08, 34.47], [1.36, 1.26, 34.46], [4.26, 5.56, 33.51], [2.77, 2.66, 32.61], [5.72, 2.66, 32.6], [1.37, 1.21, 32.41], [1.36, 4.1, 32.38], [5.72, 5.54, 32.2], [2.76, 5.53, 32.22], [4.22, 2.79, 31.33], [1.4, 4.18, 30.3], [1.41, 1.23, 30.4], [2.92, 5.63, 30.15], [-0.03, 5.61, 30.13], [4.3, 1.27, 30.11], [4.33, 4.27, 30.09], [1.11, 2.63, 29.07], [4.11, 1.3, 28.09], [2.64, 2.55, 27.97], [-0.03, 0.25, 28.22]], "largest_force_eV_per_A": 0.04}, "notes_on_the_results": {"warnings": ["Alone, the slab of MgRh₂O₄ has states deep in its gap, as a face that isn't fully reconstructed does. Its bare levels, the dipole and the work may therefore be far from a real surface's, and so may the line-up where the crystals hardly bond.", "The joined cell has next to no gap in r²SCAN, so the offsets depend on how the states there are filled.", "The joined cell has rearranged, moving an atom of O in MgRh₂O₄ by 2.5 Å, and another search could end elsewhere.", "Alone, the slab of MgRh₂O₄ has rearranged, moving an atom of O by 2.4 Å, much as in the joined cell. Its bare levels are that slab's, and the work is measured against it."]}, "run_times": ["structure search with the learned potential PET-MAD and D3 (127 atoms): 648 s on 16 vCPUs (AMD EPYC).", "r²SCAN+rVV10 potentials and edges of a bulk crystal in our DFT code, 2 runs (14 to 20 atoms): 6 to 13 s each on 16 vCPUs (AMD EPYC).", "HSE06 band edges of a bulk crystal in our DFT code (20 atoms): 32 s on 60 vCPUs (AMD EPYC).", "HSE06 band edges of a bulk crystal in our DFT code (14 atoms): 12 s on 16 vCPUs (AMD EPYC).", "r²SCAN+rVV10 relaxation of a slab in our DFT code, 7 runs (50 to 127 atoms): 67 to 2,985 s each on 16 vCPUs (AMD EPYC, Intel Xeon).", "r²SCAN+rVV10 single point of a slab in our DFT code, 7 runs (50 to 127 atoms): 35 to 360 s each on 16 vCPUs (AMD EPYC, Intel Xeon)."]}